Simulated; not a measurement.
{"formula": "BaB2S6", "space_group": "Cmce", "property": "Bader charges", "method": {"name": "r²SCAN, with Bader's analysis of the density", "program": "our DFT code", "known_error": "In our tests on over 100 crystals, our DFT code's and VASP's mean charges of an element differed by 0.01 e in the median, and by about 0.3 e at most, in perchlorates, where our DFT code's match a calculation with all the electrons."}, "notes": ["Sites are numbered by element in the order of the structure's list, and are given only where an element's atoms differ by 0.05 e or more.", "A Bader charge is not an oxidation state: in a salt it's usually smaller, and in an alloy it also counts how the atoms share the space.", "Our own script averages the atoms' charges, and gives any maximum of the density on a bond between two like atoms of a non-metal or metalloid to those atoms.", "The remaining notes are on the crystal's structure and ground state.", "The gap in r²SCAN is typically 20 to 30% too narrow, by our tests."], "structure": {"cell": {"a": 10.687, "b": 7.316, "c": 9.906}, "sites": [["Ba", "4a", 0, 0, 0], ["B", "8d", 0.3857, 0, 0], ["S", "8f", 0, 0.091, 0.3649], ["S", "16g", 0.2115, 0.1872, 0.5855]], "relaxed_in": "r²SCAN", "starting_structure": "a guess, made by putting other elements into another crystal's structure, and relaxing or resizing it with learned potentials"}, "values": {"mean_charges_e": {"Ba": 1.56, "B": 1.65, "S": -0.81}, "charges_of_unlike_sites_e": {"S1": -1.15, "S2": -0.64}, "mean_basin_volumes_Å3": {"Ba": 27.3, "B": 3.5, "S": 26.5}}, "ground_state": {"method": "r²SCAN", "program": "our DFT code", "energy_above_hull_meV_per_atom": 0, "magnetic_order": "none"}, "run_times": {"this_property": ["Our DFT code, r²SCAN single point with Bader charges (18 atoms, 96 k-points): 34 s on 4 vCPUs (AMD EPYC)."]}}